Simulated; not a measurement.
{"series": "Diffusion of Mg along grain boundaries of Cu (fcc)", "what_changes": "the boundary", "about": "These values are gathered from the members' own records, and the series may have further members that aren't given here. A pair of members is compared in the methods that have both. The methods disagree on it if two put it in opposite orders, each by more than any stated margin, and it's otherwise too close to tell if one is within that margin. Signs are counted likewise. A percentage is null where the mean size is within the margin. Agreement between methods doesn't show that they're right.", "quantities": [{"quantity": "activation energy in the easiest direction, in eV", "methods_and_checks": ["r²SCAN forms and saddles in the DFT code, from a learned potential's search, with the other methods as single points on those structures, scaled to their own lattices. They're at 0 K, with one defect in a small periodic cell. Each activation energy counts from the lowest state in its own cell, so a boundary that binds the mover can have a higher one than the crystal and still carry more. H, B, C, N and O were made to travel only as interstitials. This sort missed its lab check, of activation energies in metals. Differences between guests in one metal were off by 0.41 eV, or 148% of their measured size. Differences between metals' self-diffusion were off by 0.50 eV, or 54% of their measured size. Most guests' measurements are of the triple product, which includes segregation, and were compared with the route's top over the guest in the perfect crystal. The median of three of our higher-energy boundaries stood for a polycrystal. Each was taken in its easiest direction, though a real polycrystal needs the harder ones too."], "members": [{"member": "Σ3 (111)[1-10] symmetric tilt boundary", "r²SCAN": 1.76, "PBEsol": 1.85, "RPBE": 1.51}, {"member": "Σ11 (113)[1-10] symmetric tilt boundary", "r²SCAN": 1.38, "PBEsol": 1.45, "RPBE": 1.17}, {"member": "Σ3 (112)[1-10] symmetric tilt boundary", "r²SCAN": 1.14, "PBEsol": 1.22, "RPBE": 0.97}, {"member": "Σ9 (114)[1-10] symmetric tilt boundary", "note": "For Mg as an interstitial, or on a site beside an interstitial Cu atom, at the boundary: in this narrow cell it can travel through its periodic image, by a closed row of displaced atoms or by leaving a part of itself behind, which is no lone defect's route. Such forms, and the hops whose proposed paths do so, were set aside. For Mg as an interstitial, or on a site beside an interstitial Cu atom, at the boundary: the host can rebuild around it into a structure that is 0.28 eV lower in r²SCAN, at the relaxations' settings. That was set aside, so its forms here are only metastable, and a route through rebuilt ones might have a lower top.", "r²SCAN": 1.41, "PBEsol": 1.52, "RPBE": 1.22}, {"member": "Σ9 (111)/(-1-15)[1-10] asymmetric tilt boundary", "note": "For Mg as an interstitial, or on a site beside an interstitial Cu atom, at the boundary: in this narrow cell it can travel through its periodic image, by a closed row of displaced atoms or by leaving a part of itself behind, which is no lone defect's route. Such forms, and the hops whose proposed paths do so, were set aside. For Mg as an interstitial, or on a site beside an interstitial Cu atom, at the boundary: the host can rebuild around it into a structure that is 1.54 eV lower in r²SCAN, at the relaxations' settings. That was set aside, so its forms here are only metastable, and a route through rebuilt ones might have a lower top. ", "r²SCAN": 1.24, "PBEsol": 1.34, "RPBE": 1.06}, {"member": "Σ27 (115)[1-10] symmetric tilt boundary", "note": "For Mg as an interstitial, or on a site beside an interstitial Cu atom, at the boundary: in this narrow cell it can travel through its periodic image, by a closed row of displaced atoms or by leaving a part of itself behind, which is no lone defect's route. Such forms, and the hops whose proposed paths do so, were set aside. ", "r²SCAN": 1.39, "PBEsol": 1.5, "RPBE": 1.2}, {"member": "Σ11 (332)[1-10] symmetric tilt boundary", "r²SCAN": 1.17, "PBEsol": 1.22, "RPBE": 1.0}, {"member": "Σ5 (001) twist boundary", "note": "For Mg in place of Cu, with one Cu vacancy, at the boundary: at its highest point in either direction the two sides have sheared by 0.4 Å, which one defect couldn't do to a wide boundary, so that barrier may depend on the cell's width. For Mg in place of Cu, with one Cu vacancy, at the boundary: its highest hop along [310] moves 4 atoms at once, by 6.6 Å in all, in a cell only 8.0 Å wide, so its barrier may depend on that width. ", "r²SCAN": 0.84, "PBEsol": 0.88, "RPBE": 0.72}, {"member": "Σ13 (320)[001] symmetric tilt boundary", "r²SCAN": 1.36, "PBEsol": 1.35, "RPBE": 1.13}, {"member": "Σ9 (221)[1-10] symmetric tilt boundary", "r²SCAN": 0.74, "PBEsol": 0.77, "RPBE": 0.61}, {"member": "Σ19 (331)[1-10] symmetric tilt boundary", "note": "For Mg as an interstitial, or on a site beside an interstitial Cu atom, at the boundary: in this narrow cell it can travel through its periodic image, by a closed row of displaced atoms or by leaving a part of itself behind, which is no lone defect's route. Such forms, and the hops whose proposed paths do so, were set aside. ", "r²SCAN": 1.01, "PBEsol": 1.05, "RPBE": 0.84}, {"member": "Σ13 (431)[-111] symmetric tilt boundary", "r²SCAN": 1.53, "PBEsol": 1.62, "RPBE": 1.33}, {"member": "Σ7 (321)[-111] symmetric tilt boundary", "r²SCAN": 1.42, "PBEsol": 1.48, "RPBE": 1.25}, {"member": "Σ5 (310)[001] symmetric tilt boundary", "note": "For Mg as an interstitial, or on a site beside an interstitial Cu atom, at the boundary: its highest hop along [001] moves 5 atoms at once, by 6.9 Å in all, in a cell only 9.1 Å wide, so its barrier may depend on that width.", "r²SCAN": 1.66, "PBEsol": 1.67, "RPBE": 1.44}, {"member": "Σ17 (410)[001] symmetric tilt boundary", "note": "For Mg as an interstitial, or on a site beside an interstitial Cu atom, at the boundary: in this narrow cell it can travel through its periodic image, by a closed row of displaced atoms or by leaving a part of itself behind, which is no lone defect's route. Such forms, and the hops whose proposed paths do so, were set aside. For Mg as an interstitial, or on a site beside an interstitial Cu atom, at the boundary: its highest hop along [001] moves 4 atoms at once, by 8.7 Å in all, in a cell only 9.1 Å wide, so its barrier may depend on that width.", "r²SCAN": 1.45, "PBEsol": 1.48, "RPBE": 1.27}, {"member": "Σ5 (210)[001] symmetric tilt boundary", "r²SCAN": 1.33, "PBEsol": 1.39, "RPBE": 1.13}], "agreement": {"margin": 0.05, "all methods": {"on_each_member's_sign": {"agree": 16, "disagree": 0}, "on_each_pair's_order": {"agree": 101, "disagree": 0, "too_close_to_tell": 19}}, "PBEsol against r²SCAN": {"on_each_member's_sign": {"agree": 16, "disagree": 0}, "on_each_pair's_order": {"agree": 101, "disagree": 0, "too_close_to_tell": 19}, "mean_difference": 0.06, "mean_absolute_difference_as_percent_of_the_mean_size": 4.7, "mean_absolute_difference_in_changes_between_members_as_percent_of_their_mean_size": 13.5}, "RPBE against r²SCAN": {"on_each_member's_sign": {"agree": 16, "disagree": 0}, "on_each_pair's_order": {"agree": 106, "disagree": 0, "too_close_to_tell": 14}, "mean_difference": -0.186, "mean_absolute_difference_as_percent_of_the_mean_size": 14.3, "mean_absolute_difference_in_changes_between_members_as_percent_of_their_mean_size": 12.2}}}, {"quantity": "segregation energy of the lowest state, in eV (negative where it's bound)", "methods_and_checks": ["r²SCAN forms and saddles in the DFT code, from a learned potential's search, with the other methods as single points on those structures, scaled to their own lattices. They're at 0 K, with one defect in a small periodic cell. Each activation energy counts from the lowest state in its own cell, so a boundary that binds the mover can have a higher one than the crystal and still carry more. H, B, C, N and O were made to travel only as interstitials. This sort missed its lab check, of activation energies in metals. Differences between guests in one metal were off by 0.41 eV, or 148% of their measured size. Differences between metals' self-diffusion were off by 0.50 eV, or 54% of their measured size. Most guests' measurements are of the triple product, which includes segregation, and were compared with the route's top over the guest in the perfect crystal. The median of three of our higher-energy boundaries stood for a polycrystal. Each was taken in its easiest direction, though a real polycrystal needs the harder ones too."], "members": [{"member": "Σ3 (111)[1-10] symmetric tilt boundary", "r²SCAN": 0.0, "PBEsol": 0.0, "RPBE": 0.0}, {"member": "Σ11 (113)[1-10] symmetric tilt boundary", "r²SCAN": -0.24, "PBEsol": -0.26, "RPBE": -0.2}, {"member": "Σ3 (112)[1-10] symmetric tilt boundary", "r²SCAN": -0.33, "PBEsol": -0.32, "RPBE": -0.28}, {"member": "Σ9 (114)[1-10] symmetric tilt boundary", "note": "For Mg as an interstitial, or on a site beside an interstitial Cu atom, at the boundary: in this narrow cell it can travel through its periodic image, by a closed row of displaced atoms or by leaving a part of itself behind, which is no lone defect's route. Such forms, and the hops whose proposed paths do so, were set aside. For Mg as an interstitial, or on a site beside an interstitial Cu atom, at the boundary: the host can rebuild around it into a structure that is 0.28 eV lower in r²SCAN, at the relaxations' settings. That was set aside, so its forms here are only metastable, and a route through rebuilt ones might have a lower top.", "r²SCAN": -0.5, "PBEsol": -0.51, "RPBE": -0.43}, {"member": "Σ9 (111)/(-1-15)[1-10] asymmetric tilt boundary", "note": "For Mg as an interstitial, or on a site beside an interstitial Cu atom, at the boundary: in this narrow cell it can travel through its periodic image, by a closed row of displaced atoms or by leaving a part of itself behind, which is no lone defect's route. Such forms, and the hops whose proposed paths do so, were set aside. For Mg as an interstitial, or on a site beside an interstitial Cu atom, at the boundary: the host can rebuild around it into a structure that is 1.54 eV lower in r²SCAN, at the relaxations' settings. That was set aside, so its forms here are only metastable, and a route through rebuilt ones might have a lower top. ", "r²SCAN": -0.47, "PBEsol": -0.49, "RPBE": -0.4}, {"member": "Σ27 (115)[1-10] symmetric tilt boundary", "note": "For Mg as an interstitial, or on a site beside an interstitial Cu atom, at the boundary: in this narrow cell it can travel through its periodic image, by a closed row of displaced atoms or by leaving a part of itself behind, which is no lone defect's route. Such forms, and the hops whose proposed paths do so, were set aside. ", "r²SCAN": -0.51, "PBEsol": -0.52, "RPBE": -0.43}, {"member": "Σ11 (332)[1-10] symmetric tilt boundary", "r²SCAN": -0.48, "PBEsol": -0.51, "RPBE": -0.41}, {"member": "Σ5 (001) twist boundary", "note": "For Mg in place of Cu, with one Cu vacancy, at the boundary: at its highest point in either direction the two sides have sheared by 0.4 Å, which one defect couldn't do to a wide boundary, so that barrier may depend on the cell's width. For Mg in place of Cu, with one Cu vacancy, at the boundary: its highest hop along [310] moves 4 atoms at once, by 6.6 Å in all, in a cell only 8.0 Å wide, so its barrier may depend on that width. ", "r²SCAN": -0.47, "PBEsol": -0.49, "RPBE": -0.41}, {"member": "Σ13 (320)[001] symmetric tilt boundary", "r²SCAN": -0.72, "PBEsol": -0.75, "RPBE": -0.62}, {"member": "Σ9 (221)[1-10] symmetric tilt boundary", "r²SCAN": -0.32, "PBEsol": -0.36, "RPBE": -0.27}, {"member": "Σ19 (331)[1-10] symmetric tilt boundary", "note": "For Mg as an interstitial, or on a site beside an interstitial Cu atom, at the boundary: in this narrow cell it can travel through its periodic image, by a closed row of displaced atoms or by leaving a part of itself behind, which is no lone defect's route. Such forms, and the hops whose proposed paths do so, were set aside. ", "r²SCAN": -0.35, "PBEsol": -0.37, "RPBE": -0.3}, {"member": "Σ13 (431)[-111] symmetric tilt boundary", "r²SCAN": -0.76, "PBEsol": -0.79, "RPBE": -0.64}, {"member": "Σ7 (321)[-111] symmetric tilt boundary", "r²SCAN": -0.65, "PBEsol": -0.68, "RPBE": -0.56}, {"member": "Σ5 (310)[001] symmetric tilt boundary", "note": "For Mg as an interstitial, or on a site beside an interstitial Cu atom, at the boundary: its highest hop along [001] moves 5 atoms at once, by 6.9 Å in all, in a cell only 9.1 Å wide, so its barrier may depend on that width.", "r²SCAN": -0.93, "PBEsol": -0.96, "RPBE": -0.79}, {"member": "Σ17 (410)[001] symmetric tilt boundary", "note": "For Mg as an interstitial, or on a site beside an interstitial Cu atom, at the boundary: in this narrow cell it can travel through its periodic image, by a closed row of displaced atoms or by leaving a part of itself behind, which is no lone defect's route. Such forms, and the hops whose proposed paths do so, were set aside. For Mg as an interstitial, or on a site beside an interstitial Cu atom, at the boundary: its highest hop along [001] moves 4 atoms at once, by 8.7 Å in all, in a cell only 9.1 Å wide, so its barrier may depend on that width.", "r²SCAN": -0.99, "PBEsol": -1.03, "RPBE": -0.85}, {"member": "Σ5 (210)[001] symmetric tilt boundary", "r²SCAN": -0.7, "PBEsol": -0.76, "RPBE": -0.6}], "agreement": {"margin": 0.05, "all methods": {"on_each_member's_sign": {"agree": 15, "disagree": 0, "too_close_to_tell": 1}, "on_each_pair's_order": {"agree": 103, "disagree": 0, "too_close_to_tell": 17}}, "PBEsol against r²SCAN": {"on_each_member's_sign": {"agree": 15, "disagree": 0, "too_close_to_tell": 1}, "on_each_pair's_order": {"agree": 103, "disagree": 0, "too_close_to_tell": 17}, "mean_difference": -0.0238, "mean_absolute_difference_as_percent_of_the_mean_size": 4.8, "mean_absolute_difference_in_changes_between_members_as_percent_of_their_mean_size": 6.3}, "RPBE against r²SCAN": {"on_each_member's_sign": {"agree": 15, "disagree": 0, "too_close_to_tell": 1}, "on_each_pair's_order": {"agree": 103, "disagree": 0, "too_close_to_tell": 17}, "mean_difference": 0.0769, "mean_absolute_difference_as_percent_of_the_mean_size": 14.6, "mean_absolute_difference_in_changes_between_members_as_percent_of_their_mean_size": 14.4}}}, {"quantity": "activation energy in the easiest direction less the perfect crystal's, in eV", "methods_and_checks": ["r²SCAN forms and saddles in the DFT code, from a learned potential's search, with the other methods as single points on those structures, scaled to their own lattices. They're at 0 K, with one defect in a small periodic cell. Each activation energy counts from the lowest state in its own cell, so a boundary that binds the mover can have a higher one than the crystal and still carry more. H, B, C, N and O were made to travel only as interstitials. This sort missed its lab check, of activation energies in metals. Differences between guests in one metal were off by 0.41 eV, or 148% of their measured size. Differences between metals' self-diffusion were off by 0.50 eV, or 54% of their measured size. Most guests' measurements are of the triple product, which includes segregation, and were compared with the route's top over the guest in the perfect crystal. The median of three of our higher-energy boundaries stood for a polycrystal. Each was taken in its easiest direction, though a real polycrystal needs the harder ones too."], "members": [{"member": "Σ3 (111)[1-10] symmetric tilt boundary", "r²SCAN": -0.03, "PBEsol": -0.03, "RPBE": -0.04}, {"member": "Σ11 (113)[1-10] symmetric tilt boundary", "r²SCAN": -0.41, "PBEsol": -0.43, "RPBE": -0.37}, {"member": "Σ3 (112)[1-10] symmetric tilt boundary", "r²SCAN": -0.65, "PBEsol": -0.66, "RPBE": -0.57}, {"member": "Σ9 (114)[1-10] symmetric tilt boundary", "note": "For Mg as an interstitial, or on a site beside an interstitial Cu atom, at the boundary: in this narrow cell it can travel through its periodic image, by a closed row of displaced atoms or by leaving a part of itself behind, which is no lone defect's route. Such forms, and the hops whose proposed paths do so, were set aside. For Mg as an interstitial, or on a site beside an interstitial Cu atom, at the boundary: the host can rebuild around it into a structure that is 0.28 eV lower in r²SCAN, at the relaxations' settings. That was set aside, so its forms here are only metastable, and a route through rebuilt ones might have a lower top.", "r²SCAN": -0.38, "PBEsol": -0.35, "RPBE": -0.33}, {"member": "Σ9 (111)/(-1-15)[1-10] asymmetric tilt boundary", "note": "For Mg as an interstitial, or on a site beside an interstitial Cu atom, at the boundary: in this narrow cell it can travel through its periodic image, by a closed row of displaced atoms or by leaving a part of itself behind, which is no lone defect's route. Such forms, and the hops whose proposed paths do so, were set aside. For Mg as an interstitial, or on a site beside an interstitial Cu atom, at the boundary: the host can rebuild around it into a structure that is 1.54 eV lower in r²SCAN, at the relaxations' settings. That was set aside, so its forms here are only metastable, and a route through rebuilt ones might have a lower top. ", "r²SCAN": -0.55, "PBEsol": -0.54, "RPBE": -0.48}, {"member": "Σ27 (115)[1-10] symmetric tilt boundary", "note": "For Mg as an interstitial, or on a site beside an interstitial Cu atom, at the boundary: in this narrow cell it can travel through its periodic image, by a closed row of displaced atoms or by leaving a part of itself behind, which is no lone defect's route. Such forms, and the hops whose proposed paths do so, were set aside. ", "r²SCAN": -0.39, "PBEsol": -0.37, "RPBE": -0.35}, {"member": "Σ11 (332)[1-10] symmetric tilt boundary", "r²SCAN": -0.62, "PBEsol": -0.66, "RPBE": -0.55}, {"member": "Σ5 (001) twist boundary", "note": "For Mg in place of Cu, with one Cu vacancy, at the boundary: at its highest point in either direction the two sides have sheared by 0.4 Å, which one defect couldn't do to a wide boundary, so that barrier may depend on the cell's width. For Mg in place of Cu, with one Cu vacancy, at the boundary: its highest hop along [310] moves 4 atoms at once, by 6.6 Å in all, in a cell only 8.0 Å wide, so its barrier may depend on that width. ", "r²SCAN": -0.95, "PBEsol": -1.0, "RPBE": -0.82}, {"member": "Σ13 (320)[001] symmetric tilt boundary", "r²SCAN": -0.43, "PBEsol": -0.53, "RPBE": -0.41}, {"member": "Σ9 (221)[1-10] symmetric tilt boundary", "r²SCAN": -1.05, "PBEsol": -1.11, "RPBE": -0.93}, {"member": "Σ19 (331)[1-10] symmetric tilt boundary", "note": "For Mg as an interstitial, or on a site beside an interstitial Cu atom, at the boundary: in this narrow cell it can travel through its periodic image, by a closed row of displaced atoms or by leaving a part of itself behind, which is no lone defect's route. Such forms, and the hops whose proposed paths do so, were set aside. ", "r²SCAN": -0.78, "PBEsol": -0.83, "RPBE": -0.7}, {"member": "Σ13 (431)[-111] symmetric tilt boundary", "r²SCAN": -0.26, "PBEsol": -0.26, "RPBE": -0.22}, {"member": "Σ7 (321)[-111] symmetric tilt boundary", "r²SCAN": -0.37, "PBEsol": -0.4, "RPBE": -0.3}, {"member": "Σ5 (310)[001] symmetric tilt boundary", "note": "For Mg as an interstitial, or on a site beside an interstitial Cu atom, at the boundary: its highest hop along [001] moves 5 atoms at once, by 6.9 Å in all, in a cell only 9.1 Å wide, so its barrier may depend on that width.", "r²SCAN": -0.12, "PBEsol": -0.2, "RPBE": -0.11}, {"member": "Σ17 (410)[001] symmetric tilt boundary", "note": "For Mg as an interstitial, or on a site beside an interstitial Cu atom, at the boundary: in this narrow cell it can travel through its periodic image, by a closed row of displaced atoms or by leaving a part of itself behind, which is no lone defect's route. Such forms, and the hops whose proposed paths do so, were set aside. For Mg as an interstitial, or on a site beside an interstitial Cu atom, at the boundary: its highest hop along [001] moves 4 atoms at once, by 8.7 Å in all, in a cell only 9.1 Å wide, so its barrier may depend on that width.", "r²SCAN": -0.34, "PBEsol": -0.4, "RPBE": -0.28}, {"member": "Σ5 (210)[001] symmetric tilt boundary", "r²SCAN": -0.45, "PBEsol": -0.49, "RPBE": -0.41}], "agreement": {"margin": 0.05, "all methods": {"on_each_member's_sign": {"agree": 15, "disagree": 0, "too_close_to_tell": 1}, "on_each_pair's_order": {"agree": 102, "disagree": 0, "too_close_to_tell": 18}}, "PBEsol against r²SCAN": {"on_each_member's_sign": {"agree": 15, "disagree": 0, "too_close_to_tell": 1}, "on_each_pair's_order": {"agree": 102, "disagree": 0, "too_close_to_tell": 18}, "mean_difference": -0.03, "mean_absolute_difference_as_percent_of_the_mean_size": 7.7, "mean_absolute_difference_in_changes_between_members_as_percent_of_their_mean_size": 13.9}, "RPBE against r²SCAN": {"on_each_member's_sign": {"agree": 15, "disagree": 0, "too_close_to_tell": 1}, "on_each_pair's_order": {"agree": 105, "disagree": 0, "too_close_to_tell": 15}, "mean_difference": 0.0569, "mean_absolute_difference_as_percent_of_the_mean_size": 12.0, "mean_absolute_difference_in_changes_between_members_as_percent_of_their_mean_size": 13.4}}}, {"quantity": "activation energy of that mover's dilute flux in the easiest direction less the perfect crystal's, in eV (with the segregation energy counted)", "methods_and_checks": ["r²SCAN forms and saddles in the DFT code, from a learned potential's search, with the other methods as single points on those structures, scaled to their own lattices. They're at 0 K, with one defect in a small periodic cell. Each activation energy counts from the lowest state in its own cell, so a boundary that binds the mover can have a higher one than the crystal and still carry more. H, B, C, N and O were made to travel only as interstitials. This sort missed its lab check, of activation energies in metals. Differences between guests in one metal were off by 0.41 eV, or 148% of their measured size. Differences between metals' self-diffusion were off by 0.50 eV, or 54% of their measured size. Most guests' measurements are of the triple product, which includes segregation, and were compared with the route's top over the guest in the perfect crystal. The median of three of our higher-energy boundaries stood for a polycrystal. Each was taken in its easiest direction, though a real polycrystal needs the harder ones too."], "members": [{"member": "Σ3 (111)[1-10] symmetric tilt boundary", "r²SCAN": -0.03, "PBEsol": -0.04, "RPBE": -0.04}, {"member": "Σ11 (113)[1-10] symmetric tilt boundary", "r²SCAN": -0.65, "PBEsol": -0.68, "RPBE": -0.58}, {"member": "Σ3 (112)[1-10] symmetric tilt boundary", "r²SCAN": -0.98, "PBEsol": -0.98, "RPBE": -0.85}, {"member": "Σ9 (114)[1-10] symmetric tilt boundary", "note": "For Mg as an interstitial, or on a site beside an interstitial Cu atom, at the boundary: in this narrow cell it can travel through its periodic image, by a closed row of displaced atoms or by leaving a part of itself behind, which is no lone defect's route. Such forms, and the hops whose proposed paths do so, were set aside. For Mg as an interstitial, or on a site beside an interstitial Cu atom, at the boundary: the host can rebuild around it into a structure that is 0.28 eV lower in r²SCAN, at the relaxations' settings. That was set aside, so its forms here are only metastable, and a route through rebuilt ones might have a lower top.", "r²SCAN": -0.88, "PBEsol": -0.87, "RPBE": -0.75}, {"member": "Σ9 (111)/(-1-15)[1-10] asymmetric tilt boundary", "note": "For Mg as an interstitial, or on a site beside an interstitial Cu atom, at the boundary: in this narrow cell it can travel through its periodic image, by a closed row of displaced atoms or by leaving a part of itself behind, which is no lone defect's route. Such forms, and the hops whose proposed paths do so, were set aside. For Mg as an interstitial, or on a site beside an interstitial Cu atom, at the boundary: the host can rebuild around it into a structure that is 1.54 eV lower in r²SCAN, at the relaxations' settings. That was set aside, so its forms here are only metastable, and a route through rebuilt ones might have a lower top. ", "r²SCAN": -1.01, "PBEsol": -1.02, "RPBE": -0.89}, {"member": "Σ27 (115)[1-10] symmetric tilt boundary", "note": "For Mg as an interstitial, or on a site beside an interstitial Cu atom, at the boundary: in this narrow cell it can travel through its periodic image, by a closed row of displaced atoms or by leaving a part of itself behind, which is no lone defect's route. Such forms, and the hops whose proposed paths do so, were set aside. ", "r²SCAN": -0.9, "PBEsol": -0.89, "RPBE": -0.78}, {"member": "Σ11 (332)[1-10] symmetric tilt boundary", "r²SCAN": -1.1, "PBEsol": -1.18, "RPBE": -0.96}, {"member": "Σ5 (001) twist boundary", "note": "For Mg in place of Cu, with one Cu vacancy, at the boundary: at its highest point in either direction the two sides have sheared by 0.4 Å, which one defect couldn't do to a wide boundary, so that barrier may depend on the cell's width. For Mg in place of Cu, with one Cu vacancy, at the boundary: its highest hop along [310] moves 4 atoms at once, by 6.6 Å in all, in a cell only 8.0 Å wide, so its barrier may depend on that width. ", "r²SCAN": -1.42, "PBEsol": -1.49, "RPBE": -1.23}, {"member": "Σ13 (320)[001] symmetric tilt boundary", "r²SCAN": -1.15, "PBEsol": -1.28, "RPBE": -1.03}, {"member": "Σ9 (221)[1-10] symmetric tilt boundary", "r²SCAN": -1.37, "PBEsol": -1.47, "RPBE": -1.2}, {"member": "Σ19 (331)[1-10] symmetric tilt boundary", "note": "For Mg as an interstitial, or on a site beside an interstitial Cu atom, at the boundary: in this narrow cell it can travel through its periodic image, by a closed row of displaced atoms or by leaving a part of itself behind, which is no lone defect's route. Such forms, and the hops whose proposed paths do so, were set aside. ", "r²SCAN": -1.13, "PBEsol": -1.2, "RPBE": -1.0}, {"member": "Σ13 (431)[-111] symmetric tilt boundary", "r²SCAN": -1.02, "PBEsol": -1.05, "RPBE": -0.86}, {"member": "Σ7 (321)[-111] symmetric tilt boundary", "r²SCAN": -1.02, "PBEsol": -1.08, "RPBE": -0.86}, {"member": "Σ5 (310)[001] symmetric tilt boundary", "note": "For Mg as an interstitial, or on a site beside an interstitial Cu atom, at the boundary: its highest hop along [001] moves 5 atoms at once, by 6.9 Å in all, in a cell only 9.1 Å wide, so its barrier may depend on that width.", "r²SCAN": -1.05, "PBEsol": -1.16, "RPBE": -0.9}, {"member": "Σ17 (410)[001] symmetric tilt boundary", "note": "For Mg as an interstitial, or on a site beside an interstitial Cu atom, at the boundary: in this narrow cell it can travel through its periodic image, by a closed row of displaced atoms or by leaving a part of itself behind, which is no lone defect's route. Such forms, and the hops whose proposed paths do so, were set aside. For Mg as an interstitial, or on a site beside an interstitial Cu atom, at the boundary: its highest hop along [001] moves 4 atoms at once, by 8.7 Å in all, in a cell only 9.1 Å wide, so its barrier may depend on that width.", "r²SCAN": -1.33, "PBEsol": -1.43, "RPBE": -1.12}, {"member": "Σ5 (210)[001] symmetric tilt boundary", "r²SCAN": -1.15, "PBEsol": -1.25, "RPBE": -1.01}], "agreement": {"margin": 0.05, "all methods": {"on_each_member's_sign": {"agree": 15, "disagree": 0, "too_close_to_tell": 1}, "on_each_pair's_order": {"agree": 99, "disagree": 0, "too_close_to_tell": 21}}, "PBEsol against r²SCAN": {"on_each_member's_sign": {"agree": 15, "disagree": 0, "too_close_to_tell": 1}, "on_each_pair's_order": {"agree": 100, "disagree": 0, "too_close_to_tell": 20}, "mean_difference": -0.055, "mean_absolute_difference_as_percent_of_the_mean_size": 5.7, "mean_absolute_difference_in_changes_between_members_as_percent_of_their_mean_size": 16.7}, "RPBE against r²SCAN": {"on_each_member's_sign": {"agree": 15, "disagree": 0, "too_close_to_tell": 1}, "on_each_pair's_order": {"agree": 100, "disagree": 0, "too_close_to_tell": 20}, "mean_difference": 0.133, "mean_absolute_difference_as_percent_of_the_mean_size": 13.3, "mean_absolute_difference_in_changes_between_members_as_percent_of_their_mean_size": 15.7}}}]}